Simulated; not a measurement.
{"series": "Adsorption of BuOH on bare oxides", "what_changes": "the oxide", "about": "These values are gathered from the members' own records, and the series may have further members that aren't given here. A pair of members is compared in the methods that have both. The methods disagree on it if two put it in opposite orders, each by more than any stated margin, and it's otherwise too close to tell if one is within that margin. Signs are counted likewise. A percentage is null where the mean size is within the margin. Agreement between methods doesn't show that they're right.", "quantities": [{"quantity": "adsorption energy, in eV", "methods_and_checks": ["Plane-wave PAW DFT, with one adsorbate in a periodic slab's cell. A learned potential proposed the poses, r²SCAN+rVV10 relaxed the best, and the other functionals took its lowest structure, which they relaxed again on metals and left as it was elsewhere, so another form may be lower in them. Each value is for the lowest structure found in which the adsorbate stays whole, counted from the clean slab and the free adsorbate, and is negative for binding. A member that reacted in every start, or in effect in its lowest structure, is missing. Reactions weren't searched for and no barrier was calculated, so a member with no remark on a lower product may be only metastable too. Members can also differ in their cell, as each one's coverage shows, and unlike surfaces in their slab's thickness and in how fully they're ended."], "members": [{"member": "bare Cu₂O(111)", "note": "0.8 per nm²; O bonded to the surface's Cu at 1.92 Å, hydrogen-bonded; counted from another form of the clean slab, 0.11 eV below its first in r²SCAN+rVV10", "r²SCAN+rVV10": -1.51, "rev-vdW-DF2": -1.29, "RPBE-D3": -1.47, "HSE06-D3": -1.61, "ωB97M-V": -1.68}, {"member": "bare α-MoO₃(010)", "note": "0.8 per nm²; hydrogen-bonded", "r²SCAN+rVV10": -0.54, "rev-vdW-DF2": -0.39, "RPBE-D3": -0.38, "HSE06-D3": -0.44, "ωB97M-V": -0.52}, {"member": "bare monoclinic WO₃(001)", "note": "0.9 per nm²; O bonded to the surface's W at 2.25 Å, hydrogen-bonded", "r²SCAN+rVV10": -1.55, "rev-vdW-DF2": -1.33, "RPBE-D3": -1.09, "HSE06-D3": -1.34, "ωB97M-V": -1.53}], "agreement": {"margin": 0.05, "all methods": {"on_each_member's_sign": {"agree": 3, "disagree": 0}, "on_each_pair's_order": {"agree": 2, "disagree": 0, "too_close_to_tell": 1}}, "rev-vdW-DF2 against r²SCAN+rVV10": {"on_each_member's_sign": {"agree": 3, "disagree": 0}, "on_each_pair's_order": {"agree": 2, "disagree": 0, "too_close_to_tell": 1}, "mean_difference": 0.197, "mean_absolute_difference_as_percent_of_the_mean_size": 16.4, "mean_absolute_difference_in_changes_between_members_as_percent_of_their_mean_size": 6.9}, "RPBE-D3 against r²SCAN+rVV10": {"on_each_member's_sign": {"agree": 3, "disagree": 0}, "on_each_pair's_order": {"agree": 2, "disagree": 0, "too_close_to_tell": 1}, "mean_difference": 0.22, "mean_absolute_difference_as_percent_of_the_mean_size": 18.3, "mean_absolute_difference_in_changes_between_members_as_percent_of_their_mean_size": 41.6}, "HSE06-D3 against r²SCAN+rVV10": {"on_each_member's_sign": {"agree": 3, "disagree": 0}, "on_each_pair's_order": {"agree": 2, "disagree": 0, "too_close_to_tell": 1}, "mean_difference": 0.07, "mean_absolute_difference_as_percent_of_the_mean_size": 11.4, "mean_absolute_difference_in_changes_between_members_as_percent_of_their_mean_size": 30.7}, "ωB97M-V against r²SCAN+rVV10": {"on_each_member's_sign": {"agree": 3, "disagree": 0}, "on_each_pair's_order": {"agree": 2, "disagree": 0, "too_close_to_tell": 1}, "mean_difference": -0.0433, "mean_absolute_difference_as_percent_of_the_mean_size": 5.8, "mean_absolute_difference_in_changes_between_members_as_percent_of_their_mean_size": 18.8}}}]}